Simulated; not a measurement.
{"formula": "TaNi12In3", "space_group": "P4/mmm", "property": "Bader charges", "method": {"name": "r²SCAN, with Bader's analysis of the density", "program": "our DFT code", "known_error": "In our tests on over 100 crystals, our DFT code's and VASP's mean charges of an element differed by 0.01 e in the median, and by about 0.3 e at most, in perchlorates, where our DFT code's match a calculation with all the electrons."}, "notes": ["Sites are numbered by element in the order of the structure's list, and are given only where an element's atoms differ by 0.05 e or more.", "A Bader charge is not an oxidation state: in a salt it's usually smaller, and in an alloy it also counts how the atoms share the space.", "Our own script averages the atoms' charges, and gives any maximum of the density on a bond between two like atoms of a non-metal or metalloid to those atoms.", "Electrons between the atoms, as in an electride, count as an atom's unless the density has a maximum there.", "The values leave out spin–orbit coupling."], "caution": "The crystal's structure or ground state is in some doubt; see the notes after the results.", "structure": {"cell": {"a": 3.677, "c": 14.726}, "sites": [["Ta", "1a", 0, 0, 0], ["Ni", "1c", 0.5, 0.5, 0], ["Ni", "1d", 0.5, 0.5, 0.5], ["Ni", "2h", 0.5, 0.5, 0.2471], ["Ni", "4i", 0, 0.5, 0.1189], ["Ni", "4i", 0, 0.5, 0.374], ["In", "1b", 0, 0, 0.5], ["In", "2g", 0, 0, 0.2481]], "relaxed_in": "r²SCAN", "starting_structure": "a guess, made by putting other elements into a known structure and scaling its cell"}, "values": {"mean_charges_e": {"Ta": 1.35, "Ni": -0.25, "In": 0.54}, "charges_of_unlike_sites_e": {"Ni1": -0.38, "Ni2": -0.18, "Ni3": -0.2, "Ni4": -0.32, "Ni5": -0.18}, "mean_basin_volumes_Å3": {"Ta": 12.4, "Ni": 12.0, "In": 14.1}}, "ground_state": {"method": "r²SCAN", "program": "our DFT code", "energy_above_hull_meV_per_atom": 35, "magnetic_order": "ferromagnetic", "kind_of_order_is_decided_in_this_method": false}, "notes_on_the_results": {"notes": ["The remaining notes are on the crystal's structure and ground state.", "The magnetic order is undecided, since the lowest states are too close to rank with confidence. DFT often gives a metal weak moments that the real one lacks, so this one's may not be real."]}, "run_times": {"this_property": ["Our DFT code, r²SCAN single point with Bader charges (16 atoms, 1,296 k-points, spin-polarised): 64 s on 16 vCPUs (AMD EPYC)."]}}